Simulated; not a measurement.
{"series": "The wires of NiSi (MnP type) along [100]", "what_changes": "the diameter, and with it the cross-section's shape and any surplus element", "about": "These values are gathered from the members' own records, and the series may have further members that aren't given here. A pair of members is compared in the methods that have both. The methods disagree on it if two put it in opposite orders, each by more than any stated margin, and it's otherwise too close to tell if one is within that margin. Signs are counted likewise. A percentage is null where the mean size is within the margin. Agreement between methods doesn't show that they're right.", "quantities": [{"quantity": "the ballistic conductance per area along [100], in 1/(fΩ m²)", "methods_and_checks": ["Plane-wave DFT in VASP, for perfect, free-standing cuts through the crystal, relaxed in r²SCAN in their shortest repeat, and scaled to each other method's lattice. Sizes are nominal. The ballistic conductance counts the open channels at 300 K, and isn't a resistivity. It hasn't been checked against measurements."], "members": [{"member": "0.42 nm, of Ni3Si3", "note": "An atom moved by 1.4 Å from the ideal cut, so this has partly rebuilt itself, and may no longer have the named faces or the crystal's packing. In r²SCAN, PBEsol and RPBE it has a gap, so only thermal carriers conduct, and their number is very unsure, as these functionals usually underestimate gaps. The work function is then counted from within that gap.", "r²SCAN": 0.0122, "PBEsol": 0.0244, "RPBE": 0.0221}, {"member": "0.64 nm, of Ni7Si7", "note": "An atom moved by 1.5 Å from the ideal cut, so this has partly rebuilt itself, and may no longer have the named faces or the crystal's packing. It has moments in r²SCAN, unlike the bulk in these runs. r²SCAN tends to overestimate a metal's moments, so they may be too large or spurious. The methods differ by over half on the largest moment, which is part of their spread. In r²SCAN two starts ended in different states of the spins, and this is the lowest that we found.", "r²SCAN": 0.31, "PBEsol": 0.469, "RPBE": 0.397}, {"member": "0.77 nm, of Ni10Si10", "note": "An atom moved by 1.8 Å from the ideal cut, so this has partly rebuilt itself, and may no longer have the named faces or the crystal's packing.", "r²SCAN": 0.401, "PBEsol": 0.419, "RPBE": 0.411}, {"member": "1.09 nm, of Ni20Si20", "note": "An atom moved by 0.6 Å from the ideal cut, so this has partly rebuilt itself, and may no longer have the named faces or the crystal's packing.", "r²SCAN": 0.332, "PBEsol": 0.332, "RPBE": 0.322}, {"member": "1.19 nm, of Ni24Si24", "r²SCAN": 0.301, "PBEsol": 0.307, "RPBE": 0.297}, {"member": "1.50 nm, of Ni38Si38", "r²SCAN": 0.337, "PBEsol": 0.344, "RPBE": 0.326}], "agreement": {"margin": 0.02, "all methods": {"on_each_member's_sign": {"agree": 5, "disagree": 0, "too_close_to_tell": 1}, "on_each_pair's_order": {"agree": 10, "disagree": 3, "too_close_to_tell": 2}}, "PBEsol against r²SCAN": {"on_each_member's_sign": {"agree": 5, "disagree": 0, "too_close_to_tell": 1}, "on_each_pair's_order": {"agree": 10, "disagree": 3, "too_close_to_tell": 2}, "mean_difference": 0.0337, "mean_absolute_difference_as_percent_of_the_mean_size": 11.9, "mean_absolute_difference_in_changes_between_members_as_percent_of_their_mean_size": 40.3}, "RPBE against r²SCAN": {"on_each_member's_sign": {"agree": 5, "disagree": 0, "too_close_to_tell": 1}, "on_each_pair's_order": {"agree": 10, "disagree": 2, "too_close_to_tell": 3}, "mean_difference": 0.0136, "mean_absolute_difference_as_percent_of_the_mean_size": 7.8, "mean_absolute_difference_in_changes_between_members_as_percent_of_their_mean_size": 27.2}}}, {"quantity": "the excess energy over the bulk and any surplus element, for the nominal surface, in J/m²", "methods_and_checks": ["Plane-wave DFT in VASP, for perfect, free-standing cuts through the crystal, relaxed in r²SCAN in their shortest repeat, and scaled to each other method's lattice. Sizes are nominal. The ballistic conductance counts the open channels at 300 K, and isn't a resistivity. It hasn't been checked against measurements."], "members": [{"member": "0.42 nm, of Ni3Si3", "note": "An atom moved by 1.4 Å from the ideal cut, so this has partly rebuilt itself, and may no longer have the named faces or the crystal's packing. In r²SCAN, PBEsol and RPBE it has a gap, so only thermal carriers conduct, and their number is very unsure, as these functionals usually underestimate gaps. The work function is then counted from within that gap.", "r²SCAN": 2.2, "PBEsol": 2.33, "RPBE": 1.74}, {"member": "0.64 nm, of Ni7Si7", "note": "An atom moved by 1.5 Å from the ideal cut, so this has partly rebuilt itself, and may no longer have the named faces or the crystal's packing. It has moments in r²SCAN, unlike the bulk in these runs. r²SCAN tends to overestimate a metal's moments, so they may be too large or spurious. The methods differ by over half on the largest moment, which is part of their spread. In r²SCAN two starts ended in different states of the spins, and this is the lowest that we found.", "r²SCAN": 1.95, "PBEsol": 2.08, "RPBE": 1.53}, {"member": "0.77 nm, of Ni10Si10", "note": "An atom moved by 1.8 Å from the ideal cut, so this has partly rebuilt itself, and may no longer have the named faces or the crystal's packing.", "r²SCAN": 2.0, "PBEsol": 2.13, "RPBE": 1.58}, {"member": "1.09 nm, of Ni20Si20", "note": "An atom moved by 0.6 Å from the ideal cut, so this has partly rebuilt itself, and may no longer have the named faces or the crystal's packing.", "r²SCAN": 1.96, "PBEsol": 2.08, "RPBE": 1.55}, {"member": "1.19 nm, of Ni24Si24", "r²SCAN": 1.91, "PBEsol": 2.06, "RPBE": 1.52}, {"member": "1.50 nm, of Ni38Si38", "r²SCAN": 1.83, "PBEsol": 2.0, "RPBE": 1.46}], "agreement": {"margin": 0.03, "all methods": {"on_each_member's_sign": {"agree": 6, "disagree": 0}, "on_each_pair's_order": {"agree": 11, "disagree": 0, "too_close_to_tell": 4}}, "PBEsol against r²SCAN": {"on_each_member's_sign": {"agree": 6, "disagree": 0}, "on_each_pair's_order": {"agree": 12, "disagree": 0, "too_close_to_tell": 3}, "mean_difference": 0.138, "mean_absolute_difference_as_percent_of_the_mean_size": 7.0, "mean_absolute_difference_in_changes_between_members_as_percent_of_their_mean_size": 14.6}, "RPBE against r²SCAN": {"on_each_member's_sign": {"agree": 6, "disagree": 0}, "on_each_pair's_order": {"agree": 11, "disagree": 0, "too_close_to_tell": 4}, "mean_difference": -0.412, "mean_absolute_difference_as_percent_of_the_mean_size": 20.8, "mean_absolute_difference_in_changes_between_members_as_percent_of_their_mean_size": 25.8}}}]}